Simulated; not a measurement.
{"material": "P6/mmm SrAg₅(11-21) on Cmc2₁ Si₂N₂O(110)", "family": "metals on semiconductors and insulators", "design": {"substrate": "Si2N2O", "film": "SrAg5", "fit": 1}, "method": "One abrupt interface between two stoichiometric slabs in vacuum, at 0 K, with the film strained to the substrate. Indices are on the axes of each space group's standard setting. Each crystal was relaxed beforehand in r²SCAN+rVV10 in VASP. The learned potential PET-MAD ranked its faces and endings, and with D3 chose the arrangement, and but for magnetic metals and some other magnets set the film's thinning and inner displacements and each slab's far face, which DFT holds as they are. r²SCAN+rVV10 in our DFT code (PAW, 480 eV, dipole correction) relaxed up to 6 Å on each side of the interface, and the same atoms of each slab alone, for up to three pairs of endings. The values are those of the pair with the highest work of separation less the cost of its two cuts, which is the potential's less what the bare slabs gain in DFT. Band edges are those of the unstrained bulk crystals in HSE06, plus any spin–orbit shift from r²SCAN in VASP, lined up by the atoms' potentials in each slab's middle, and followed to the interface along any field there.", "check_against_measurements": {"summary": "The barriers were compared with published measurements on 249 pairs, whatever face was measured and with a pair's two barriers related by its measured gap, and were 0.45 eV off for electrons and 0.53 for holes (root mean square), with the largest misses on wide gaps. Their differences between two substrates under one metal beat predicting none, though for electrons only narrowly without the gaps of over 5 eV, but those between two metals on one substrate didn't: they were 0.44 eV off against 0.38, though 70% of those measured at 0.2 eV or more had the right sign. The works were compared with those of 62 pairs, mostly from liquid drops on ceramics or glass and then raised by 28% (the median by which the solid metals' calculated surface energies exceed their liquids' measured surface tensions), and were 0.76 J/m² too high on average, most of all on nitrides, SiC and diamond, and their differences were worse than predicting none (1.04 against 0.54 J/m²). The dipole is unchecked. Where two metals' barriers were calculated to differ by 0.65 eV or more, the measured difference was typically a third of that, so a ranking of metals is the calculation's, and may not hold in real contacts. The 25 electron barriers that were calculated at 0.6 eV or less, with 1.5 eV or more for holes, were 0.5 eV too low on average. About a fifth of the library was added after this comparison: most of its magnets, ordered alloys and semimetals, every crystal of over 24 atoms, and those with Pr, Nd or a noble gas. Eleven electron barriers with those metals, seven of them Cr's, were then 0.77 eV off, or 0.43 without Cr on BN, which was 2.2 eV too low. Three more were stopped unfinished.", "properties": {"electron barrier": {"bar": "missed, with an error in a change of substrate of 0.63 eV, against a bar of 0.40 and 1.31 for predicting no change", "least_change_taken_as_resolved": "0.65 eV"}, "hole barrier": {"bar": "missed, with an error in a change of substrate of 0.80 eV, against a bar of 0.40 and 1.71 for predicting no change", "least_change_taken_as_resolved": "0.8 eV"}}, "failed": {"a barrier's change between two metals on one substrate": "an error of 0.44 eV, against a bar of 0.40 and 0.38 for predicting no change", "work of separation": "an error in a change of 1.04 J/m², against a bar of 0.45 and 0.54 for predicting no change"}}, "known_limit": "Against measurements of liquid metals on crystals with a gap, this method's works of separation did worse than predicting no change. They are those of ideal, clean faces, and can be many times the measured ones, above all on diamond, SiC and nitrides.", "warnings": ["Nothing tests how far the two crystals would react in time, or whether this interface could be grown. Other faces, endings or oxygen contents can give very different values."], "caution": "Some of these results are doubtful; see the notes after them.", "substrate": {"formula": "Si2N2O", "space_group": "Cmc2_1", "lattice_lengths_A": [8.874, 5.489, 4.849], "face": "(110)", "cells_in_the_ending": 1, "outer_planes_before_relaxing": "SiN, O at 0.6 Å, N at 1.2 Å, Si₂ at 1.6 Å", "on_the_relaxed_bare_face": "each element's outermost atom lies at a depth of 0.0 Å for N, 0.4 Å for Si and 0.5 Å for O", "hse06_gap_eV": 6.65, "r2scan_rvv10_gap_without_spin_orbit_coupling_eV": 5.54, "spin_orbit_coupling_included": false, "bare_ionisation_energy_eV": 7.83, "bare_electron_affinity_eV": 1.18}, "film": {"formula": "SrAg5", "space_group": "P6/mmm", "lattice_lengths_A": [5.697, 5.697, 4.548], "face": "(11-21)", "cells_in_the_ending": 1, "outer_planes_before_relaxing": "Ag, SrAg₄ at 1.2 Å, Ag at 2.4 Å", "on_the_relaxed_bare_face": "each element's outermost atom lies at a depth of 0.0 Å for Ag and 1.0 Å for Sr", "note": "The lattice lengths are the unstrained crystal's, and the bare levels the strained film's.", "bare_work_function_eV": 3.72}, "fit": "1 cell of SrAg₅(11-21) on 2 of Si₂N₂O(110), with [2-1-1-3] along [1-12], in 50.6 Å² and 110 atoms; the film is strained by −1.7% and −2.8% in the plane and +2.5% along its normal", "values": {"electron_barrier_eV": 3.87, "hole_barrier_eV": 2.78, "work_of_separation_J_per_m2": 1.74, "shortest_distance_across_A": 2.2, "interface_dipole_eV": -1.33}, "standard_errors": {"electron_barrier_eV": 0.01, "hole_barrier_eV": 0.01, "interface_dipole_eV": 0.04, "shortest_distance_across_A": 0.04}, "definitions": {"electron_barrier_eV": "The substrate's conduction edge less the Fermi level.", "hole_barrier_eV": "The Fermi level less the substrate's valence edge.", "work_of_separation_J_per_m2": "The energy to part the interface into two relaxed slabs, with the film still strained.", "shortest_distance_across_A": "The shortest distance between an atom of the substrate and one of the film.", "interface_dipole_eV": "How far joining raises the film's levels against the substrate's, from where a common vacuum level puts them.", "standard_errors": "Rough allowances for tied endings, a field in a slab, charge in r²SCAN's bands or a semimetal's gap on the k-mesh. They aren't statistical, and leave out the method's own error."}, "search": ["the learned potential PET-MAD, with D3's dispersion, relaxed 32 placings of 2 pairs of endings, and has a work of separation of 1.71 J/m² for this one", "Si₂N₂O ends, before relaxing and in one cell of its face, in SiN, O at 0.6 Å, N at 1.2 Å, Si₂ at 1.6 Å", "SrAg₅ ends, before relaxing and in one cell of its face, in Ag, SrAg₄ at 1.2 Å, Ag at 2.4 Å"], "other_endings": ["in the same DFT with SrAg₅ ending in SrAg₄, Ag at 1.2 Å, SrAg₄ at 2.4 Å, which ranks 0.01 J/m² behind: electron barrier 3.86 eV, hole barrier 2.79 eV, dipole −1.41 eV and work of separation 1.74 J/m², with a bare work function of 3.62 eV for SrAg₅ and Ag–N nearest across (its joined cell's furthest atom, of Ag, moved 0.28 Å)", "another pair of endings ties with the first, in this ranking or in the potential's alone, so its values could have come first"], "bonding": "shortest distance across 2.20 Å (Ag–N, the film's atom first); contacts within 1.17 times their covalent radii and 0.7 Å of both atoms' shortest: Ag–N 2.0 per nm² at 2.20 Å, Ag–Si 4.0 per nm² at 2.46–2.53 Å, Sr–O 2.0 per nm² at 2.58 Å, Sr–N 7.9 per nm² at 2.64–3.07 Å, Sr–Si 2.0 per nm² at 3.14 Å", "structure": {"cell_A": [[4.849, 5.217, 0.0], [-4.849, 5.217, 0.0], [0.0, 0.0, 43.2]], "symbols": "N Si O N Si Si N O Si N N Si O N Si Si N O Si N N Si O N Si Si N O Si N N Si O N Si Si N O Si N N Si O N Si Si N O Si N N Si O N Si Si N O Si N N Si O N Si Si N O Si N N Si O N Si Si N O Si N Sr Ag Ag Ag Ag Ag Sr Ag Ag Ag Ag Ag Sr Ag Ag Ag Ag Ag Sr Ag Ag Ag Ag Ag Sr Ag Ag Ag Ag Ag", "substrate_atoms": 80, "positions_from_the_learned_potential_A": [[0.73, 2.26, 6.9], [2.23, 2.62, 7.32], [2.81, 4.1, 7.43], [-1.67, 6.68, 8.06], [0.03, 6.9, 8.3], [2.43, 5.22, 8.58], [-4.1, 5.41, 8.87], [0.22, 2.77, 9.54], [-0.0, 9.53, 9.99], [3.17, 4.71, 10.05], [0.75, 4.51, 11.53], [2.42, 4.88, 11.59], [-2.17, 6.39, 12.12], [3.17, 3.77, 12.68], [-0.0, 9.22, 13.0], [-2.43, 7.55, 13.23], [0.75, 2.56, 13.55], [0.25, 5.16, 14.11], [-0.0, 6.67, 14.65], [-1.68, 7.06, 14.71], [0.75, 1.61, 16.19], [-2.43, 7.21, 16.25], [2.68, 3.5, 16.79], [-1.68, 6.1, 17.35], [-0.0, 6.34, 17.67], [2.42, 4.66, 17.9], [0.75, 4.89, 18.22], [0.25, 2.27, 18.78], [-0.0, 9.0, 19.31], [3.18, 4.17, 19.38], [0.76, 3.94, 20.83], [2.42, 4.35, 20.92], [-2.26, 5.96, 21.31], [-1.68, 8.51, 22.07], [-0.01, 8.73, 22.34], [-2.41, 6.99, 22.59], [0.77, 2.06, 22.91], [0.38, 4.65, 23.4], [-0.05, 6.14, 24.0], [-1.7, 6.3, 23.94], [0.73, 7.48, 6.9], [2.23, 7.84, 7.32], [-2.03, 4.1, 7.43], [3.18, 6.68, 8.06], [0.03, 1.68, 8.3], [-2.42, 5.22, 8.58], [0.75, 5.41, 8.87], [0.22, 7.99, 9.54], [-0.0, 4.31, 9.99], [-1.68, 4.71, 10.05], [-4.1, 4.51, 11.53], [-2.43, 4.88, 11.59], [2.68, 6.39, 12.12], [-1.68, 3.77, 12.68], [-0.0, 4.01, 13.0], [2.42, 7.55, 13.23], [0.75, 7.78, 13.55], [-4.59, 5.16, 14.11], [-0.0, 1.45, 14.65], [-1.68, 1.84, 14.71], [0.75, 6.82, 16.19], [2.42, 7.21, 16.25], [-2.17, 3.5, 16.79], [3.17, 6.1, 17.35], [-0.0, 1.12, 17.67], [-2.43, 4.66, 17.9], [-4.1, 4.89, 18.22], [0.25, 7.49, 18.78], [-0.0, 3.78, 19.31], [-1.68, 4.16, 19.38], [0.75, 9.17, 20.86], [-2.44, 4.41, 20.9], [2.6, 5.91, 21.38], [-1.69, 3.34, 22.07], [0.03, 3.48, 22.32], [2.43, 7.03, 22.54], [0.77, 7.34, 22.99], [0.36, 9.91, 23.44], [-0.03, 1.02, 24.04], [3.2, 6.67, 24.0], [2.41, 3.58, 36.19], [-0.97, 3.48, 36.3], [0.94, 8.7, 36.3], [-0.11, 0.91, 36.2], [0.08, 6.13, 36.2], [-2.44, 5.44, 35.06], [2.41, 7.31, 33.8], [-0.85, 7.29, 33.77], [0.82, 2.07, 33.78], [-0.02, 4.68, 33.82], [-0.0, 9.89, 33.82], [2.41, 4.01, 32.59], [-2.44, 5.89, 31.36], [4.02, 5.89, 31.36], [0.8, 5.89, 31.36], [-0.01, 8.5, 31.36], [-0.01, 3.28, 31.36], [2.41, 7.8, 30.16], [2.4, 4.54, 28.91], [-0.92, 4.34, 28.67], [-3.98, 4.35, 28.71], [0.03, 1.81, 28.98], [-0.08, 7.03, 29.01], [-2.43, 6.46, 27.76], [-2.46, 3.96, 24.86], [-0.9, 8.43, 26.47], [0.87, 3.19, 26.46], [0.02, 5.87, 26.52], [0.07, 0.6, 26.48], [2.34, 5.21, 25.41]], "relaxed_positions_A": [[0.73, 2.26, 6.9], [2.23, 2.62, 7.32], [2.81, 4.1, 7.43], [-1.67, 6.68, 8.06], [0.03, 6.9, 8.3], [2.43, 5.22, 8.58], [-4.1, 5.41, 8.87], [0.22, 2.77, 9.54], [-0.0, 9.53, 9.99], [3.17, 4.71, 10.05], [0.75, 4.51, 11.53], [2.42, 4.88, 11.59], [-2.17, 6.39, 12.12], [3.17, 3.77, 12.68], [-0.0, 9.22, 13.0], [-2.43, 7.55, 13.23], [0.75, 2.56, 13.55], [0.25, 5.16, 14.11], [-0.0, 6.67, 14.65], [-1.68, 7.06, 14.71], [0.75, 1.61, 16.19], [-2.43, 7.21, 16.25], [2.68, 3.5, 16.79], [-1.68, 6.1, 17.35], [-0.0, 6.34, 17.67], [2.42, 4.66, 17.9], [0.75, 4.89, 18.22], [0.25, 2.27, 18.78], [-0.0, 9.0, 19.31], [3.17, 4.17, 19.38], [0.75, 3.94, 20.84], [2.42, 4.35, 20.92], [-2.25, 5.96, 21.32], [-1.68, 8.51, 22.08], [-0.0, 8.72, 22.35], [-2.4, 6.99, 22.6], [0.77, 2.05, 22.91], [0.35, 4.63, 23.43], [-0.04, 6.14, 24.02], [-1.7, 6.3, 23.96], [0.73, 7.48, 6.9], [2.23, 7.84, 7.32], [-2.03, 4.1, 7.43], [3.18, 6.68, 8.06], [0.03, 1.68, 8.3], [-2.42, 5.22, 8.58], [0.75, 5.41, 8.87], [0.22, 7.99, 9.54], [-0.0, 4.31, 9.99], [-1.68, 4.71, 10.05], [-4.1, 4.51, 11.53], [-2.43, 4.88, 11.59], [2.68, 6.39, 12.12], [-1.68, 3.77, 12.68], [-0.0, 4.01, 13.0], [2.42, 7.55, 13.23], [0.75, 7.78, 13.55], [-4.59, 5.16, 14.11], [-0.0, 1.45, 14.65], [-1.68, 1.84, 14.71], [0.75, 6.82, 16.19], [2.42, 7.21, 16.25], [-2.17, 3.5, 16.79], [3.17, 6.1, 17.35], [-0.0, 1.12, 17.67], [-2.43, 4.66, 17.9], [-4.1, 4.89, 18.22], [0.25, 7.49, 18.78], [-0.0, 3.78, 19.31], [-1.68, 4.16, 19.38], [0.75, 9.16, 20.86], [-2.44, 4.4, 20.91], [2.6, 5.91, 21.38], [-1.69, 3.33, 22.08], [0.03, 3.47, 22.32], [2.43, 7.02, 22.55], [0.78, 7.32, 22.99], [0.36, 9.9, 23.46], [-0.02, 1.01, 24.06], [3.2, 6.65, 24.0], [2.39, 3.64, 36.21], [-0.99, 3.54, 36.32], [0.91, 8.76, 36.32], [-0.13, 0.97, 36.23], [0.05, 6.19, 36.22], [-2.46, 5.5, 35.09], [2.39, 7.37, 33.82], [-0.87, 7.35, 33.79], [0.8, 2.13, 33.8], [-0.05, 4.74, 33.85], [-0.03, 9.95, 33.85], [2.39, 4.07, 32.62], [-2.46, 5.95, 31.38], [4.0, 5.95, 31.38], [0.77, 5.95, 31.38], [-0.04, 8.56, 31.38], [-0.04, 3.34, 31.38], [2.39, 7.88, 30.21], [2.37, 4.62, 28.89], [-0.92, 4.42, 28.72], [-4.03, 4.44, 28.79], [-0.02, 1.88, 28.98], [-0.07, 7.1, 29.01], [-2.44, 6.52, 27.79], [-2.45, 3.94, 24.85], [-0.87, 8.46, 26.5], [0.79, 3.21, 26.5], [-0.0, 5.89, 26.53], [0.1, 0.59, 26.49], [2.34, 5.22, 25.45]], "largest_force_eV_per_A": 0.019}, "notes_on_the_results": {"warnings": ["The joined cell has rearranged, moving an atom of Sr in SrAg₅ by 1.8 Å, and another search could end elsewhere."]}, "run_times": ["structure search with the learned potential PET-MAD and D3 (110 atoms): 361 s on 16 vCPUs (AMD EPYC).", "r²SCAN+rVV10 potentials and edges of a bulk crystal in our DFT code (10 atoms): 12 s on 16 vCPUs (AMD EPYC).", "HSE06 band edges of a bulk crystal in our DFT code (10 atoms): 7 s on 16 vCPUs (AMD EPYC).", "r²SCAN+rVV10 relaxation of a slab in our DFT code, 5 runs (30 to 110 atoms): 32 to 138 s each on 16 vCPUs (AMD EPYC, Intel Xeon).", "r²SCAN+rVV10 single point of a slab in our DFT code, 5 runs (30 to 110 atoms): 63 to 497 s each on 16 vCPUs (AMD EPYC, Intel Xeon)."]}